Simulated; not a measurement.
{"formula": "CsVAt3", "space_group": "P6_3/mmc", "property": "Bader charges", "method": {"name": "r²SCAN+rVV10, with Bader's analysis of the density", "program": "our DFT code", "known_error": "In our tests on over 100 crystals, our DFT code's and VASP's mean charges of an element differed by 0.01 e in the median, and by about 0.3 e at most, in perchlorates, where our DFT code's match a calculation with all the electrons."}, "notes": ["A Bader charge is not an oxidation state: in a salt it's usually smaller, and in an alloy it also counts how the atoms share the space.", "Our own script averages the atoms' charges, and gives any maximum of the density on a bond between two like atoms of a non-metal or metalloid to those atoms.", "The values leave out spin–orbit coupling.", "The remaining notes are on the crystal's structure and ground state.", "Nearly all the compounds of At from which the hull is built are copies of like elements' compounds, so a missing competing phase is likelier than usual.", "Spin–orbit coupling, left out unless a result names it, is strong in At. In our r²SCAN tests it raised four astatides' formation energies by 0.2 eV per At atom, lowered KAtF₄'s by as much, and narrowed the astatides' gaps by up to 0.9 eV.", "Without a U, the gap in r²SCAN+rVV10 of a compound with moments on an open d shell can be several times too narrow.", "With spin–orbit coupling a gap in r²SCAN+rVV10 is usually too narrow, so it needn't be nearer the real one than the gap without.", "r²SCAN+rVV10 can choose the wrong magnetic order, or give one to a crystal that really has none."], "caution": "The crystal's structure or ground state is in some doubt; see the notes after the results.", "values": {"mean_charges_e": {"Cs": 0.82, "V": 1.1, "At": -0.64}, "mean_basin_volumes_Å3": {"Cs": 40.9, "V": 13.9, "At": 50.3}}, "structure": {"cell": {"a": 8.302, "c": 6.888}, "sites": [["Cs", "2c", "1/3", "2/3", 0.25], ["V", "2a", 0, 0, 0], ["At", "6h", 0.8343, 0.6686, 0.25]], "relaxed_in": "r²SCAN+rVV10", "starting_structure": "a guess, made by putting other elements into another crystal's structure, with its cell estimated from like compounds, by learned potentials and a fit to DFT's volumes"}, "ground_state": {"method": "r²SCAN+rVV10", "program": "our DFT code", "energy_above_hull_meV_per_atom": 0, "magnetic_order": "antiferromagnetic"}, "notes_on_the_results": {"notes": ["The remaining notes are on the crystal's structure and ground state.", "The ground state's band edges weren't searched for again with spin–orbit coupling, so its gap with that may be too wide."]}, "run_times": {"this_property": ["Our DFT code, r²SCAN+rVV10 single point with Bader charges (20 atoms, 48 k-points, spin-polarised): 95 s on 16 vCPUs (Intel Xeon)."]}}